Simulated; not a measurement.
{"series": "On the (100) face of a rock-salt oxide, a metal atom takes 2 Cl and then 1 NH₃", "what_changes": "the compound", "about": "These values are gathered from the members' own records, and the series may have further members that aren't given here. A pair of members is compared in the methods that have both. The methods disagree on it if two put it in opposite orders, each by more than any stated margin, and it's otherwise too close to tell if one is within that margin. Signs are counted likewise. A percentage is null where the mean size is within the margin. Agreement between methods doesn't show that they're right.", "quantities": [{"quantity": "the energy to take up the last ligand, in eV", "methods_and_checks": ["A model of a step in thermal atomic layer etching. Materials and reagents are varied systematically, so this pair needn't be a known or workable etch. Each value is the energy of its equation's right side less the left, so a large positive one is a very unfavourable step. What isn't in square brackets is a gas. Each gas is the one written molecule, though some would condense or form dimers, as those of Al and Ga do strongly. Plane-wave PAW DFT, with no zero-point terms. Learned potentials proposed the structures, r²SCAN+rVV10 converged them, and any other method is a single point on those. RPBE has no dispersion term, so can put a state that dispersion binds, as it does a large adsorbed molecule, far too high. This sort of step hasn't been checked against measurements on surfaces. With two or more ligands on the atom, one search alone can miss a far lower form. "], "members": [{"member": "CaO", "note": "[Ca with 2 Cl, 2 H] + NH₃ → [Ca with 2 Cl and 1 NH₃, 2 H]. By a learned potential, the surface with 2 Cl and 1 NH₃ on its Ca atom and 2 H on its O atoms is metastable by about 1.1 eV.", "r²SCAN+rVV10": -0.18, "HSE06-D3(BJ)": -0.12, "rev-vdW-DF2": -0.14, "RPBE": 0.04, "ωB97M-V": -0.21}, {"member": "CoO", "note": "[Co with 2 Cl, 2 H] + NH₃ → [Co with 2 Cl and 1 NH₃, 2 H]. With 2 Cl and 1 NH₃, a form with a ligand on a neighbouring atom may lie lower. With 2 Cl and 1 NH₃, the Co atom has moved 2.3 Å from its site, and is already partly removed. HSE06-D3(BJ) and rev-vdW-DF2 are less sure here. Its own record lists a doubt.", "r²SCAN+rVV10": -0.86, "HSE06-D3(BJ)": -0.77, "rev-vdW-DF2": -0.74, "RPBE": -0.25}, {"member": "MgO", "note": "[Mg with 2 Cl, 2 H] + NH₃ → [Mg with 2 Cl and 1 NH₃, 2 H]. By a learned potential, the surface with 2 Cl and 1 NH₃ on its Mg atom and 2 H on its O atoms is metastable by about 0.5 eV.", "r²SCAN+rVV10": -0.86, "HSE06-D3(BJ)": -0.85, "rev-vdW-DF2": -0.74, "RPBE": -0.33, "ωB97M-V": -0.85}, {"member": "NiO", "note": "[Ni with 2 Cl, 2 H] + NH₃ → [Ni with 2 Cl and 1 NH₃, 2 H]. HSE06-D3(BJ) is less sure here.", "r²SCAN+rVV10": -1.11, "HSE06-D3(BJ)": -0.99, "rev-vdW-DF2": -0.94, "RPBE": -0.39, "ωB97M-V": -1.06}], "agreement": {"margin": 0.03, "all methods but RPBE": {"on_each_member's_sign": {"agree": 4, "disagree": 0}, "on_each_pair's_order": {"agree": 5, "disagree": 0, "too_close_to_tell": 1}}, "all methods": {"on_each_member's_sign": {"agree": 3, "disagree": 1}, "on_each_pair's_order": {"agree": 5, "disagree": 0, "too_close_to_tell": 1}}, "HSE06-D3(BJ) against r²SCAN+rVV10": {"on_each_member's_sign": {"agree": 4, "disagree": 0}, "on_each_pair's_order": {"agree": 5, "disagree": 0, "too_close_to_tell": 1}, "mean_difference": 0.07, "mean_absolute_difference_as_percent_of_the_mean_size": 9.3, "mean_absolute_difference_in_changes_between_members_as_percent_of_their_mean_size": 12.9}, "rev-vdW-DF2 against r²SCAN+rVV10": {"on_each_member's_sign": {"agree": 4, "disagree": 0}, "on_each_pair's_order": {"agree": 5, "disagree": 0, "too_close_to_tell": 1}, "mean_difference": 0.113, "mean_absolute_difference_as_percent_of_the_mean_size": 15.0, "mean_absolute_difference_in_changes_between_members_as_percent_of_their_mean_size": 14.0}, "ωB97M-V against r²SCAN+rVV10": {"on_each_member's_sign": {"agree": 3, "disagree": 0}, "on_each_pair's_order": {"agree": 3, "disagree": 0}, "mean_difference": 0.01, "mean_absolute_difference_as_percent_of_the_mean_size": 4.2, "mean_absolute_difference_in_changes_between_members_as_percent_of_their_mean_size": 8.6}, "RPBE against r²SCAN+rVV10": {"on_each_member's_sign": {"agree": 3, "disagree": 1}, "on_each_pair's_order": {"agree": 5, "disagree": 0, "too_close_to_tell": 1}, "mean_difference": 0.52, "mean_absolute_difference_as_percent_of_the_mean_size": 69.1, "mean_absolute_difference_in_changes_between_members_as_percent_of_their_mean_size": 56.6}}}, {"quantity": "the energy for the atom to leave with its ligands, in eV", "methods_and_checks": ["A model of a step in thermal atomic layer etching. Materials and reagents are varied systematically, so this pair needn't be a known or workable etch. Each value is the energy of its equation's right side less the left, so a large positive one is a very unfavourable step. What isn't in square brackets is a gas. Each gas is the one written molecule, though some would condense or form dimers, as those of Al and Ga do strongly. Plane-wave PAW DFT, with no zero-point terms. Learned potentials proposed the structures, r²SCAN+rVV10 converged them, and any other method is a single point on those. RPBE has no dispersion term, so can put a state that dispersion binds, as it does a large adsorbed molecule, far too high. This sort of step hasn't been checked against measurements on surfaces. With two or more ligands on the atom, one search alone can miss a far lower form. "], "members": [{"member": "CaO", "note": "[Ca with 2 Cl and 1 NH₃, 2 H] → [vacancy, 2 H] + CaCl₂(NH₃). By a learned potential, the surface with 2 Cl and 1 NH₃ on its Ca atom and 2 H on its O atoms is metastable by about 1.1 eV.", "r²SCAN+rVV10": 3.68, "HSE06-D3(BJ)": 4.05, "rev-vdW-DF2": 3.29, "RPBE": 2.07, "ωB97M-V": 3.71}, {"member": "CoO", "note": "[Co with 2 Cl and 1 NH₃, 2 H] → [vacancy, 2 H] + CoCl₂(NH₃). With 2 Cl and 1 NH₃, a form with a ligand on a neighbouring atom may lie lower. With 2 Cl and 1 NH₃, the Co atom has moved 2.3 Å from its site, and is already partly removed. HSE06-D3(BJ) and rev-vdW-DF2 are less sure here. Its own record lists a doubt.", "r²SCAN+rVV10": 2.96, "HSE06-D3(BJ)": 3.03, "rev-vdW-DF2": 2.49, "RPBE": 1.01}, {"member": "MgO", "note": "[Mg with 2 Cl and 1 NH₃, 2 H] → [vacancy, 2 H] + MgCl₂(NH₃). By a learned potential, the surface with 2 Cl and 1 NH₃ on its Mg atom and 2 H on its O atoms is metastable by about 0.5 eV.", "r²SCAN+rVV10": 2.98, "HSE06-D3(BJ)": 3.4, "rev-vdW-DF2": 2.56, "RPBE": 1.43, "ωB97M-V": 2.91}, {"member": "NiO", "note": "[Ni with 2 Cl and 1 NH₃, 2 H] → [vacancy, 2 H] + NiCl₂(NH₃). HSE06-D3(BJ) is less sure here.", "r²SCAN+rVV10": 2.99, "HSE06-D3(BJ)": 2.97, "rev-vdW-DF2": 2.39, "RPBE": 0.89, "ωB97M-V": 2.86}], "agreement": {"margin": 0.03, "all methods but RPBE": {"on_each_member's_sign": {"agree": 4, "disagree": 0}, "on_each_pair's_order": {"agree": 3, "disagree": 0, "too_close_to_tell": 3}}, "all methods": {"on_each_member's_sign": {"agree": 4, "disagree": 0}, "on_each_pair's_order": {"agree": 3, "disagree": 0, "too_close_to_tell": 3}}, "HSE06-D3(BJ) against r²SCAN+rVV10": {"on_each_member's_sign": {"agree": 4, "disagree": 0}, "on_each_pair's_order": {"agree": 3, "disagree": 0, "too_close_to_tell": 3}, "mean_difference": 0.21, "mean_absolute_difference_as_percent_of_the_mean_size": 7.0, "mean_absolute_difference_in_changes_between_members_as_percent_of_their_mean_size": 74.7}, "rev-vdW-DF2 against r²SCAN+rVV10": {"on_each_member's_sign": {"agree": 4, "disagree": 0}, "on_each_pair's_order": {"agree": 3, "disagree": 0, "too_close_to_tell": 3}, "mean_difference": -0.47, "mean_absolute_difference_as_percent_of_the_mean_size": 14.9, "mean_absolute_difference_in_changes_between_members_as_percent_of_their_mean_size": 31.3}, "ωB97M-V against r²SCAN+rVV10": {"on_each_member's_sign": {"agree": 3, "disagree": 0}, "on_each_pair's_order": {"agree": 2, "disagree": 0, "too_close_to_tell": 1}, "mean_difference": -0.0567, "mean_absolute_difference_as_percent_of_the_mean_size": 2.4, "mean_absolute_difference_in_changes_between_members_as_percent_of_their_mean_size": 22.9}, "RPBE against r²SCAN+rVV10": {"on_each_member's_sign": {"agree": 4, "disagree": 0}, "on_each_pair's_order": {"agree": 3, "disagree": 0, "too_close_to_tell": 3}, "mean_difference": -1.8, "mean_absolute_difference_as_percent_of_the_mean_size": 57.2, "mean_absolute_difference_in_changes_between_members_as_percent_of_their_mean_size": 91.7}}}, {"quantity": "the energy of the whole removal from this site, in eV", "methods_and_checks": ["A model of a step in thermal atomic layer etching. Materials and reagents are varied systematically, so this pair needn't be a known or workable etch. Each value is the energy of its equation's right side less the left, so a large positive one is a very unfavourable step. What isn't in square brackets is a gas. Each gas is the one written molecule, though some would condense or form dimers, as those of Al and Ga do strongly. Plane-wave PAW DFT, with no zero-point terms. Learned potentials proposed the structures, r²SCAN+rVV10 converged them, and any other method is a single point on those. RPBE has no dispersion term, so can put a state that dispersion binds, as it does a large adsorbed molecule, far too high. This sort of step hasn't been checked against measurements on surfaces. With two or more ligands on the atom, one search alone can miss a far lower form. "], "members": [{"member": "CaO", "note": "[surface] + 2 HCl + NH₃ → [vacancy, 2 H] + CaCl₂(NH₃).", "r²SCAN+rVV10": -0.94, "HSE06-D3(BJ)": -0.76, "rev-vdW-DF2": -0.79, "RPBE": -1.19, "ωB97M-V": -0.87}, {"member": "CoO", "note": "[surface] + 2 HCl + NH₃ → [vacancy, 2 H] + CoCl₂(NH₃). HSE06-D3(BJ) and rev-vdW-DF2 are less sure here. Its own record lists a doubt.", "r²SCAN+rVV10": -1.14, "HSE06-D3(BJ)": -0.92, "rev-vdW-DF2": -1.68, "RPBE": -1.57}, {"member": "MgO", "note": "[surface] + 2 HCl + NH₃ → [vacancy, 2 H] + MgCl₂(NH₃).", "r²SCAN+rVV10": -0.26, "HSE06-D3(BJ)": -0.01, "rev-vdW-DF2": -0.16, "RPBE": -0.24, "ωB97M-V": -0.19}, {"member": "NiO", "note": "[surface] + 2 HCl + NH₃ → [vacancy, 2 H] + NiCl₂(NH₃). HSE06-D3(BJ) is less sure here.", "r²SCAN+rVV10": -0.63, "HSE06-D3(BJ)": -0.56, "rev-vdW-DF2": -0.87, "RPBE": -0.92, "ωB97M-V": -0.45}], "agreement": {"margin": 0.03, "all methods but RPBE": {"on_each_member's_sign": {"agree": 3, "disagree": 0, "too_close_to_tell": 1}, "on_each_pair's_order": {"agree": 5, "disagree": 1}}, "all methods": {"on_each_member's_sign": {"agree": 3, "disagree": 0, "too_close_to_tell": 1}, "on_each_pair's_order": {"agree": 5, "disagree": 1}}, "HSE06-D3(BJ) against r²SCAN+rVV10": {"on_each_member's_sign": {"agree": 3, "disagree": 0, "too_close_to_tell": 1}, "on_each_pair's_order": {"agree": 6, "disagree": 0}, "mean_difference": 0.18, "mean_absolute_difference_as_percent_of_the_mean_size": 24.2, "mean_absolute_difference_in_changes_between_members_as_percent_of_their_mean_size": 19.7}, "rev-vdW-DF2 against r²SCAN+rVV10": {"on_each_member's_sign": {"agree": 4, "disagree": 0}, "on_each_pair's_order": {"agree": 5, "disagree": 1}, "mean_difference": -0.133, "mean_absolute_difference_as_percent_of_the_mean_size": 34.7, "mean_absolute_difference_in_changes_between_members_as_percent_of_their_mean_size": 81.7}, "ωB97M-V against r²SCAN+rVV10": {"on_each_member's_sign": {"agree": 3, "disagree": 0}, "on_each_pair's_order": {"agree": 3, "disagree": 0}, "mean_difference": 0.107, "mean_absolute_difference_as_percent_of_the_mean_size": 17.5, "mean_absolute_difference_in_changes_between_members_as_percent_of_their_mean_size": 16.2}, "RPBE against r²SCAN+rVV10": {"on_each_member's_sign": {"agree": 4, "disagree": 0}, "on_each_pair's_order": {"agree": 6, "disagree": 0}, "mean_difference": -0.238, "mean_absolute_difference_as_percent_of_the_mean_size": 33.3, "mean_absolute_difference_in_changes_between_members_as_percent_of_their_mean_size": 47.1}}}, {"quantity": "the energy of the whole removal from the bulk crystal, in eV", "methods_and_checks": ["A model of a step in thermal atomic layer etching. Materials and reagents are varied systematically, so this pair needn't be a known or workable etch. Each value is the energy of its equation's right side less the left, so a large positive one is a very unfavourable step. What isn't in square brackets is a gas. Each gas is the one written molecule, though some would condense or form dimers, as those of Al and Ga do strongly. Plane-wave PAW DFT, with no zero-point terms. Learned potentials proposed the structures, r²SCAN+rVV10 converged them, and any other method is a single point on those. RPBE has no dispersion term, so can put a state that dispersion binds, as it does a large adsorbed molecule, far too high. This sort of step hasn't been checked against measurements on surfaces. With two or more ligands on the atom, one search alone can miss a far lower form. "], "members": [{"member": "CaO", "note": "[Ca's share of the crystal] + 2 HCl + NH₃ → CaCl₂(NH₃) + H₂O.", "r²SCAN+rVV10": -0.13, "HSE06-D3(BJ)": -0.03, "rev-vdW-DF2": -0.11, "RPBE": -0.81, "ωB97M-V": -0.15}, {"member": "CoO", "note": "[Co's share of the crystal] + 2 HCl + NH₃ → CoCl₂(NH₃) + H₂O. Its own record lists a doubt.", "r²SCAN+rVV10": -0.48, "HSE06-D3(BJ)": -0.63, "rev-vdW-DF2": -0.68, "RPBE": -1.38}, {"member": "MgO", "note": "[Mg's share of the crystal] + 2 HCl + NH₃ → MgCl₂(NH₃) + H₂O.", "r²SCAN+rVV10": 0.19, "HSE06-D3(BJ)": 0.35, "rev-vdW-DF2": 0.1, "RPBE": -0.46, "ωB97M-V": 0.2}, {"member": "NiO", "note": "[Ni's share of the crystal] + 2 HCl + NH₃ → NiCl₂(NH₃) + H₂O.", "r²SCAN+rVV10": -0.21, "HSE06-D3(BJ)": -0.35, "rev-vdW-DF2": -0.54, "RPBE": -1.23, "ωB97M-V": -0.2}], "agreement": {"margin": 0.03, "all methods but RPBE": {"on_each_member's_sign": {"agree": 3, "disagree": 0, "too_close_to_tell": 1}, "on_each_pair's_order": {"agree": 6, "disagree": 0}}, "all methods": {"on_each_member's_sign": {"agree": 2, "disagree": 1, "too_close_to_tell": 1}, "on_each_pair's_order": {"agree": 6, "disagree": 0}}, "HSE06-D3(BJ) against r²SCAN+rVV10": {"on_each_member's_sign": {"agree": 3, "disagree": 0, "too_close_to_tell": 1}, "on_each_pair's_order": {"agree": 6, "disagree": 0}, "mean_difference": -0.0075, "mean_absolute_difference_as_percent_of_the_mean_size": 54.5, "mean_absolute_difference_in_changes_between_members_as_percent_of_their_mean_size": 56.0}, "rev-vdW-DF2 against r²SCAN+rVV10": {"on_each_member's_sign": {"agree": 4, "disagree": 0}, "on_each_pair's_order": {"agree": 6, "disagree": 0}, "mean_difference": -0.15, "mean_absolute_difference_as_percent_of_the_mean_size": 63.4, "mean_absolute_difference_in_changes_between_members_as_percent_of_their_mean_size": 55.5}, "ωB97M-V against r²SCAN+rVV10": {"on_each_member's_sign": {"agree": 3, "disagree": 0}, "on_each_pair's_order": {"agree": 3, "disagree": 0}, "mean_difference": 0.0, "mean_absolute_difference_as_percent_of_the_mean_size": 7.5, "mean_absolute_difference_in_changes_between_members_as_percent_of_their_mean_size": 7.5}, "RPBE against r²SCAN+rVV10": {"on_each_member's_sign": {"agree": 3, "disagree": 1}, "on_each_pair's_order": {"agree": 6, "disagree": 0}, "mean_difference": -0.812, "mean_absolute_difference_as_percent_of_the_mean_size": 321.8, "mean_absolute_difference_in_changes_between_members_as_percent_of_their_mean_size": 63.6}}}]}